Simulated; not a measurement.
{"material": "I4/mmm NbPd₃(112) on Pmc2₁ ScAlN₂(010) [wurtzite (10-10)]", "family": "metals on semiconductors and insulators", "design": {"substrate": "ScAlN2", "film": "NbPd3", "fit": 1}, "method": "One abrupt interface between two stoichiometric slabs in vacuum, at 0 K, with the film strained to the substrate. Indices are on the axes of each space group's standard setting. Each crystal was relaxed beforehand in r²SCAN+rVV10 in VASP. The learned potential PET-MAD ranked its faces and endings, and with D3 chose the arrangement, and but for magnetic metals and some other magnets set the film's thinning and inner displacements and each slab's far face, which DFT holds as they are. r²SCAN+rVV10 in our DFT code (PAW, 480 eV, dipole correction) relaxed up to 6 Å on each side of the interface, and the same atoms of each slab alone, for up to three pairs of endings. The values are those of the pair with the highest work of separation less the cost of its two cuts, which is the potential's less what the bare slabs gain in DFT. Band edges are those of the unstrained bulk crystals in HSE06, plus any spin–orbit shift from r²SCAN in VASP, lined up by the atoms' potentials in each slab's middle, and followed to the interface along any field there.", "check_against_measurements": {"summary": "The barriers were compared with published measurements on 249 pairs, whatever face was measured and with a pair's two barriers related by its measured gap, and were 0.45 eV off for electrons and 0.53 for holes (root mean square), with the largest misses on wide gaps. Their differences between two substrates under one metal beat predicting none, though for electrons only narrowly without the gaps of over 5 eV, but those between two metals on one substrate didn't: they were 0.44 eV off against 0.38, though 70% of those measured at 0.2 eV or more had the right sign. The works were compared with those of 62 pairs, mostly from liquid drops on ceramics or glass and then raised by 28% (the median by which the solid metals' calculated surface energies exceed their liquids' measured surface tensions), and were 0.76 J/m² too high on average, most of all on nitrides, SiC and diamond, and their differences were worse than predicting none (1.04 against 0.54 J/m²). The dipole is unchecked. Where two metals' barriers were calculated to differ by 0.65 eV or more, the measured difference was typically a third of that, so a ranking of metals is the calculation's, and may not hold in real contacts. The 25 electron barriers that were calculated at 0.6 eV or less, with 1.5 eV or more for holes, were 0.5 eV too low on average. About a fifth of the library was added after this comparison: most of its magnets, ordered alloys and semimetals, every crystal of over 24 atoms, and those with Pr, Nd or a noble gas. Eleven electron barriers with those metals, seven of them Cr's, were then 0.77 eV off, or 0.43 without Cr on BN, which was 2.2 eV too low. Three more were stopped unfinished.", "properties": {"electron barrier": {"bar": "missed, with an error in a change of substrate of 0.63 eV, against a bar of 0.40 and 1.31 for predicting no change", "least_change_taken_as_resolved": "0.65 eV"}, "hole barrier": {"bar": "missed, with an error in a change of substrate of 0.80 eV, against a bar of 0.40 and 1.71 for predicting no change", "least_change_taken_as_resolved": "0.8 eV"}}, "failed": {"a barrier's change between two metals on one substrate": "an error of 0.44 eV, against a bar of 0.40 and 0.38 for predicting no change", "work of separation": "an error in a change of 1.04 J/m², against a bar of 0.45 and 0.54 for predicting no change"}}, "known_limit": "Against measurements of liquid metals on crystals with a gap, this method's works of separation did worse than predicting no change. They are those of ideal, clean faces, and can be many times the measured ones, above all on diamond, SiC and nitrides.", "warnings": ["Under this face, ScAlN₂'s ordered cell has planes with unlike shares of Sc and Al, where a random alloy's are alike. So its bare levels and the values belong to this ordering and ending, and needn't be the alloy's.", "ScAlN₂ is a small ordered cell, which stands for a crystal whose mixed atoms are usually disordered. Its gap and band edges may differ from a random one's by a few tenths of an eV.", "Nothing tests how far the two crystals would react in time, or whether this interface could be grown. Other faces, endings or oxygen contents can give very different values."], "substrate": {"formula": "ScAlN2", "space_group": "Pmc2_1", "lattice_lengths_A": [3.322, 5.916, 4.934], "face": "(010)", "cells_in_the_ending": 1, "outer_planes_before_relaxing": "ScN, AlN at 1.0 Å, AlN at 2.8 Å", "on_the_relaxed_bare_face": "each element's outermost atom lies at a depth of 0.0 Å for Sc, 0.0 Å for N and 0.9 Å for Al", "hse06_gap_eV": 4.21, "r2scan_rvv10_gap_without_spin_orbit_coupling_eV": 3.37, "spin_orbit_coupling_included": false, "bare_ionisation_energy_eV": 4.51, "bare_electron_affinity_eV": 0.3}, "film": {"formula": "NbPd3", "space_group": "I4/mmm", "lattice_lengths_A": [3.896, 3.896, 7.995], "face": "(112)", "cells_in_the_ending": 1, "outer_planes_before_relaxing": "NbPd₃, NbPd₃ at 2.3 Å", "on_the_relaxed_bare_face": "each element's outermost atom lies at a depth of 0.0 Å for Pd and 0.2 Å for Nb", "note": "The lattice lengths are the unstrained crystal's, and the bare levels the strained film's.", "bare_work_function_eV": 4.91}, "fit": "3 cells of NbPd₃(112) on 5 of ScAlN₂(010), with [11-1] along [001], in 81.9 Å² and 232 atoms; the film is strained by +1.6% and +0.5% in the plane and −0.6% along its normal", "values": {"electron_barrier_eV": 1.85, "hole_barrier_eV": 2.36, "work_of_separation_J_per_m2": 2.89, "shortest_distance_across_A": 2.02, "interface_dipole_eV": 2.75}, "standard_errors": {}, "definitions": {"electron_barrier_eV": "The substrate's conduction edge less the Fermi level.", "hole_barrier_eV": "The Fermi level less the substrate's valence edge.", "work_of_separation_J_per_m2": "The energy to part the interface into two relaxed slabs, with the film still strained.", "shortest_distance_across_A": "The shortest distance between an atom of the substrate and one of the film.", "interface_dipole_eV": "How far joining raises the film's levels against the substrate's, from where a common vacuum level puts them."}, "search": ["the learned potential PET-MAD, with D3's dispersion, relaxed 32 placings, and has a work of separation of 3.04 J/m² for this one", "ScAlN₂ ends, before relaxing and in one cell of its face, in ScN, AlN at 1.0 Å, AlN at 2.8 Å", "NbPd₃ ends, before relaxing and in one cell of its face, in NbPd₃, NbPd₃ at 2.3 Å", "ScAlN₂'s indices are on its ordered cell's axes, and its (010) is the (10-10) face of its parent wurtzite"], "other_endings": [], "bonding": "shortest distance across 2.02 Å (Nb–N, the film's atom first); contacts within 1.17 times their covalent radii and 0.7 Å of both atoms' shortest: Nb–N 4.9 per nm² at 2.02–2.43 Å, Pd–N 1.2 per nm² at 2.26 Å, Pd–Sc 9.8 per nm² at 2.52–2.98 Å, Nb–Al 1.2 per nm² at 2.94 Å", "structure": {"cell_A": [[0.0, 4.934, 0.0], [-16.609, 0.0, 0.0], [0.0, 0.0, 50.4]], "symbols": "Sc N Al N N Al N Sc Sc N Al N N Al N Sc Sc N Al N N Al N Sc Sc N Al N N Al N Sc Sc N Al N N Al N Sc Sc N Al N N Al N Sc Sc N Al N N Al N Sc Sc N Al N N Al N Sc Sc N Al N N Al N Sc Sc N Al N N Al N Sc Sc N Al N N Al N Sc Sc N Al N N Al N Sc Sc N Al N N Al N Sc Sc N Al N N Al N Sc Sc N Al N N Al N Sc Sc N Al N N Al N Sc Sc N Al N N Al N Sc Sc N Al N N Al N Sc Sc N Al N N Al N Sc Sc N Al N N Al N Sc Nb Pd Pd Pd Nb Pd Pd Pd Nb Pd Pd Pd Nb Pd Pd Pd Nb Pd Pd Pd Nb Pd Pd Pd Nb Pd Pd Pd Nb Pd Pd Pd Nb Pd Pd Pd Nb Pd Pd Pd Nb Pd Pd Pd Nb Pd Pd Pd Nb Pd Pd Pd Nb Pd Pd Pd Nb Pd Pd Pd Nb Pd Pd Pd Nb Pd Pd Pd Nb Pd Pd Pd", "substrate_atoms": 160, "positions_from_the_learned_potential_A": [[-13.29, 4.9, 7.68], [-13.29, 2.86, 7.7], [-11.63, 2.43, 8.54], [-11.63, 0.51, 8.68], [-11.63, 2.97, 10.35], [-11.63, 4.84, 10.47], [-13.29, 0.31, 11.38], [-13.29, 2.47, 11.43], [-13.29, 0.0, 13.5], [-13.29, 2.77, 13.54], [-11.63, 2.38, 14.47], [-11.63, 0.5, 14.59], [-11.63, 2.96, 16.24], [-11.63, 4.84, 16.36], [-13.29, 0.31, 17.29], [-13.29, 2.47, 17.34], [-13.29, 0.0, 19.41], [-13.29, 2.77, 19.46], [-11.63, 2.38, 20.39], [-11.63, 0.5, 20.51], [-11.63, 2.96, 22.16], [-11.63, 4.84, 22.28], [-13.29, 0.31, 23.2], [-13.29, 2.47, 23.25], [-13.32, 0.0, 25.29], [-13.3, 2.78, 25.37], [-11.62, 2.37, 26.22], [-11.62, 0.5, 26.31], [-11.62, 2.95, 27.98], [-11.63, 4.8, 28.01], [-13.11, 0.3, 29.17], [-13.27, 2.49, 29.13], [-9.97, 4.9, 7.68], [-9.97, 2.86, 7.7], [-8.31, 2.43, 8.54], [-8.31, 0.51, 8.68], [-8.31, 2.97, 10.35], [-8.31, 4.84, 10.47], [-9.97, 0.31, 11.38], [-9.97, 2.47, 11.43], [-9.97, 0.0, 13.5], [-9.97, 2.77, 13.54], [-8.3, 2.38, 14.47], [-8.3, 0.5, 14.59], [-8.3, 2.96, 16.24], [-8.3, 4.84, 16.36], [-9.97, 0.31, 17.29], [-9.97, 2.47, 17.34], [-9.97, 0.0, 19.41], [-9.97, 2.77, 19.46], [-8.3, 2.38, 20.39], [-8.3, 0.5, 20.51], [-8.3, 2.96, 22.16], [-8.3, 4.84, 22.28], [-9.97, 0.31, 23.2], [-9.97, 2.47, 23.25], [-9.92, 0.0, 25.3], [-9.94, 2.78, 25.37], [-8.3, 2.4, 26.31], [-8.31, 0.52, 26.52], [-8.3, 3.0, 28.09], [-8.33, 4.86, 28.29], [-10.15, 0.3, 29.18], [-9.98, 2.5, 29.13], [-6.65, 4.9, 7.68], [-6.65, 2.86, 7.7], [-4.99, 2.43, 8.54], [-4.99, 0.51, 8.68], [-4.99, 2.97, 10.35], [-4.99, 4.84, 10.47], [-6.65, 0.31, 11.38], [-6.65, 2.47, 11.43], [-6.64, 0.0, 13.5], [-6.64, 2.77, 13.54], [-4.98, 2.38, 14.47], [-4.98, 0.5, 14.59], [-4.98, 2.96, 16.24], [-4.98, 4.84, 16.36], [-6.64, 0.31, 17.29], [-6.64, 2.47, 17.34], [-6.64, 0.0, 19.41], [-6.64, 2.77, 19.46], [-4.98, 2.38, 20.39], [-4.98, 0.5, 20.51], [-4.98, 2.96, 22.16], [-4.98, 4.84, 22.28], [-6.64, 0.31, 23.2], [-6.64, 2.47, 23.25], [-6.66, 0.01, 25.33], [-6.66, 2.78, 25.38], [-4.98, 2.38, 26.25], [-5.0, 0.5, 26.38], [-4.97, 2.98, 28.01], [-4.91, 4.84, 28.14], [-6.56, 0.28, 29.24], [-6.59, 2.53, 29.11], [-3.33, 4.9, 7.68], [-3.33, 2.86, 7.7], [-1.67, 2.43, 8.54], [-1.67, 0.51, 8.68], [-1.67, 2.97, 10.35], [-1.67, 4.84, 10.47], [-3.33, 0.31, 11.38], [-3.33, 2.47, 11.43], [-3.32, 0.0, 13.5], [-3.32, 2.77, 13.54], [-1.66, 2.38, 14.47], [-1.66, 0.5, 14.59], [-1.66, 2.96, 16.24], [-1.66, 4.84, 16.36], [-3.32, 0.31, 17.29], [-3.32, 2.47, 17.34], [-3.32, 0.0, 19.41], [-3.32, 2.77, 19.46], [-1.66, 2.38, 20.39], [-1.66, 0.5, 20.51], [-1.66, 2.96, 22.16], [-1.66, 4.84, 22.28], [-3.32, 0.31, 23.2], [-3.32, 2.47, 23.25], [-3.31, 0.0, 25.29], [-3.32, 2.77, 25.35], [-1.65, 2.38, 26.25], [-1.63, 0.5, 26.38], [-1.65, 2.98, 28.0], [-1.71, 4.84, 28.14], [-3.31, 0.37, 28.99], [-3.31, 2.47, 29.15], [-0.01, 4.9, 7.68], [-0.01, 2.86, 7.7], [-14.95, 2.43, 8.54], [-14.95, 0.51, 8.68], [-14.95, 2.97, 10.35], [-14.95, 4.84, 10.47], [-0.0, 0.31, 11.38], [-0.0, 2.47, 11.43], [0.0, 0.0, 13.5], [0.0, 2.77, 13.54], [-14.95, 2.38, 14.47], [-14.95, 0.5, 14.59], [-14.95, 2.96, 16.24], [-14.95, 4.84, 16.36], [0.0, 0.31, 17.29], [0.0, 2.47, 17.34], [0.0, 0.0, 19.41], [0.0, 2.77, 19.46], [-14.95, 2.38, 20.39], [-14.95, 0.5, 20.51], [-14.95, 2.96, 22.16], [-14.95, 4.84, 22.28], [0.0, 0.31, 23.2], [0.0, 2.47, 23.25], [-16.58, 0.01, 25.32], [-16.58, 2.78, 25.37], [-14.94, 2.39, 26.3], [-14.93, 0.52, 26.52], [-14.94, 3.0, 28.08], [-14.9, 4.86, 28.28], [-0.07, 0.28, 29.24], [-0.03, 2.53, 29.11], [-8.83, 2.2, 42.5], [-6.06, 2.17, 42.72], [-10.22, 4.58, 42.66], [-7.44, 4.58, 42.66], [-11.6, 3.72, 40.52], [-8.83, 3.77, 40.43], [-7.45, 1.28, 40.42], [-10.21, 1.27, 40.42], [-8.83, 0.39, 38.18], [-11.6, 0.39, 38.18], [-10.22, 2.86, 38.18], [-7.44, 2.86, 38.18], [-11.6, 1.97, 35.93], [-8.81, 1.93, 35.96], [-7.43, 4.42, 35.96], [-10.2, 4.43, 35.99], [-8.82, 3.56, 33.76], [-11.6, 3.56, 33.8], [-10.22, 1.06, 33.76], [-7.43, 1.02, 33.7], [-11.59, 0.2, 30.85], [-8.93, 0.12, 31.48], [-7.53, 2.65, 31.56], [-10.28, 2.68, 31.64], [-3.29, 2.2, 42.5], [-0.53, 2.17, 42.72], [-4.68, 4.58, 42.66], [-1.9, 4.58, 42.66], [-6.06, 3.72, 40.52], [-3.3, 3.77, 40.43], [-1.91, 1.28, 40.42], [-4.67, 1.27, 40.42], [-3.29, 0.39, 38.18], [-6.06, 0.39, 38.18], [-4.68, 2.86, 38.18], [-1.91, 2.86, 38.18], [-6.04, 1.94, 35.92], [-3.29, 1.95, 35.91], [-1.92, 4.42, 35.93], [-4.66, 4.42, 35.93], [-3.29, 3.57, 33.61], [-6.05, 3.51, 33.73], [-4.66, 1.03, 33.62], [-1.92, 1.03, 33.61], [-6.16, 0.13, 31.22], [-3.3, 0.15, 31.24], [-1.81, 2.67, 31.45], [-4.78, 2.67, 31.46], [-14.36, 2.2, 42.5], [-11.6, 2.17, 42.72], [-15.75, 4.58, 42.66], [-12.98, 4.58, 42.66], [-0.52, 3.72, 40.52], [-14.37, 3.77, 40.43], [-12.98, 1.28, 40.42], [-15.75, 1.27, 40.42], [-14.37, 0.39, 38.18], [-0.53, 0.39, 38.18], [-15.75, 2.86, 38.18], [-12.98, 2.86, 38.18], [-0.54, 1.94, 35.91], [-14.39, 1.94, 35.95], [-13.0, 4.43, 35.99], [-15.76, 4.42, 35.96], [-14.37, 3.56, 33.75], [-0.53, 3.51, 33.72], [-15.76, 1.02, 33.68], [-12.98, 1.06, 33.75], [-0.43, 0.13, 31.22], [-14.26, 0.12, 31.46], [-12.89, 2.68, 31.63], [-15.66, 2.65, 31.55]], "relaxed_positions_A": [[-13.29, 4.9, 7.68], [-13.29, 2.86, 7.7], [-11.63, 2.43, 8.54], [-11.63, 0.51, 8.68], [-11.63, 2.97, 10.35], [-11.63, 4.84, 10.47], [-13.29, 0.31, 11.38], [-13.29, 2.47, 11.43], [-13.29, 0.0, 13.5], [-13.29, 2.77, 13.54], [-11.63, 2.38, 14.47], [-11.63, 0.5, 14.59], [-11.63, 2.96, 16.24], [-11.63, 4.84, 16.36], [-13.29, 0.31, 17.29], [-13.29, 2.47, 17.34], [-13.29, 0.0, 19.41], [-13.29, 2.77, 19.46], [-11.63, 2.38, 20.39], [-11.63, 0.5, 20.51], [-11.63, 2.96, 22.16], [-11.63, 4.84, 22.28], [-13.29, 0.31, 23.2], [-13.29, 2.47, 23.25], [-13.31, 0.0, 25.32], [-13.3, 2.78, 25.36], [-11.62, 2.37, 26.25], [-11.62, 0.49, 26.34], [-11.63, 2.95, 28.0], [-11.63, 4.81, 28.08], [-13.14, 0.31, 29.16], [-13.27, 2.49, 29.16], [-9.97, 4.9, 7.68], [-9.97, 2.86, 7.7], [-8.31, 2.43, 8.54], [-8.31, 0.51, 8.68], [-8.31, 2.97, 10.35], [-8.31, 4.84, 10.47], [-9.97, 0.31, 11.38], [-9.97, 2.47, 11.43], [-9.97, 0.0, 13.5], [-9.97, 2.77, 13.54], [-8.3, 2.38, 14.47], [-8.3, 0.5, 14.59], [-8.3, 2.96, 16.24], [-8.3, 4.84, 16.36], [-9.97, 0.31, 17.29], [-9.97, 2.47, 17.34], [-9.97, 0.0, 19.41], [-9.97, 2.77, 19.46], [-8.3, 2.38, 20.39], [-8.3, 0.5, 20.51], [-8.3, 2.96, 22.16], [-8.3, 4.84, 22.28], [-9.97, 0.31, 23.2], [-9.97, 2.47, 23.25], [-9.94, 0.0, 25.32], [-9.95, 2.78, 25.36], [-8.3, 2.39, 26.32], [-8.31, 0.51, 26.51], [-8.3, 2.99, 28.09], [-8.36, 4.85, 28.3], [-10.12, 0.31, 29.17], [-9.98, 2.49, 29.15], [-6.65, 4.9, 7.68], [-6.65, 2.86, 7.7], [-4.99, 2.43, 8.54], [-4.99, 0.51, 8.68], [-4.99, 2.97, 10.35], [-4.99, 4.84, 10.47], [-6.65, 0.31, 11.38], [-6.65, 2.47, 11.43], [-6.64, 0.0, 13.5], [-6.64, 2.77, 13.54], [-4.98, 2.38, 14.47], [-4.98, 0.5, 14.59], [-4.98, 2.96, 16.24], [-4.98, 4.84, 16.36], [-6.64, 0.31, 17.29], [-6.64, 2.47, 17.34], [-6.64, 0.0, 19.41], [-6.64, 2.77, 19.46], [-4.98, 2.38, 20.39], [-4.98, 0.5, 20.51], [-4.98, 2.96, 22.16], [-4.98, 4.84, 22.28], [-6.64, 0.31, 23.2], [-6.64, 2.47, 23.25], [-6.67, 0.01, 25.34], [-6.66, 2.78, 25.36], [-4.98, 2.38, 26.27], [-5.0, 0.5, 26.38], [-4.98, 2.98, 28.01], [-4.92, 4.84, 28.16], [-6.56, 0.29, 29.24], [-6.6, 2.54, 29.14], [-3.33, 4.9, 7.68], [-3.33, 2.86, 7.7], [-1.67, 2.43, 8.54], [-1.67, 0.51, 8.68], [-1.67, 2.97, 10.35], [-1.67, 4.84, 10.47], [-3.33, 0.31, 11.38], [-3.33, 2.47, 11.43], [-3.32, 0.0, 13.5], [-3.32, 2.77, 13.54], [-1.66, 2.38, 14.47], [-1.66, 0.5, 14.59], [-1.66, 2.96, 16.24], [-1.66, 4.84, 16.36], [-3.32, 0.31, 17.29], [-3.32, 2.47, 17.34], [-3.32, 0.0, 19.41], [-3.32, 2.77, 19.46], [-1.66, 2.38, 20.39], [-1.66, 0.5, 20.51], [-1.66, 2.96, 22.16], [-1.66, 4.84, 22.28], [-3.32, 0.31, 23.2], [-3.32, 2.47, 23.25], [-3.32, 0.0, 25.31], [-3.32, 2.78, 25.35], [-1.65, 2.38, 26.26], [-1.64, 0.5, 26.38], [-1.65, 2.98, 28.01], [-1.71, 4.85, 28.16], [-3.32, 0.39, 28.97], [-3.32, 2.49, 29.18], [-0.01, 4.9, 7.68], [-0.01, 2.86, 7.7], [-14.95, 2.43, 8.54], [-14.95, 0.51, 8.68], [-14.95, 2.97, 10.35], [-14.95, 4.84, 10.47], [-0.0, 0.31, 11.38], [-0.0, 2.47, 11.43], [0.0, 0.0, 13.5], [0.0, 2.77, 13.54], [-14.95, 2.38, 14.47], [-14.95, 0.5, 14.59], [-14.95, 2.96, 16.24], [-14.95, 4.84, 16.36], [0.0, 0.31, 17.29], [0.0, 2.47, 17.34], [0.0, 0.0, 19.41], [0.0, 2.77, 19.46], [-14.95, 2.38, 20.39], [-14.95, 0.5, 20.51], [-14.95, 2.96, 22.16], [-14.95, 4.84, 22.28], [0.0, 0.31, 23.2], [0.0, 2.47, 23.25], [-16.58, 0.01, 25.34], [-16.59, 2.78, 25.36], [-14.95, 2.39, 26.31], [-14.94, 0.51, 26.5], [-14.95, 2.99, 28.08], [-14.89, 4.85, 28.29], [-0.07, 0.29, 29.24], [-0.03, 2.54, 29.14], [-8.83, 2.14, 42.51], [-6.06, 2.11, 42.73], [-10.21, 4.52, 42.67], [-7.44, 4.52, 42.67], [-11.59, 3.66, 40.53], [-8.83, 3.71, 40.44], [-7.44, 1.22, 40.43], [-10.21, 1.22, 40.43], [-8.83, 0.33, 38.19], [-11.59, 0.33, 38.19], [-10.21, 2.8, 38.2], [-7.44, 2.8, 38.2], [-11.6, 1.91, 35.95], [-8.81, 1.91, 35.96], [-7.43, 4.38, 35.97], [-10.19, 4.39, 36.0], [-8.84, 3.56, 33.75], [-11.59, 3.52, 33.84], [-10.22, 1.03, 33.74], [-7.42, 0.99, 33.7], [-11.58, 0.16, 31.0], [-8.89, 0.13, 31.45], [-7.51, 2.66, 31.58], [-10.27, 2.69, 31.65], [-3.29, 2.14, 42.51], [-0.52, 2.11, 42.73], [-4.68, 4.52, 42.67], [-1.9, 4.52, 42.67], [-6.06, 3.66, 40.53], [-3.29, 3.71, 40.44], [-1.91, 1.22, 40.43], [-4.67, 1.22, 40.43], [-3.29, 0.33, 38.19], [-6.06, 0.33, 38.19], [-4.68, 2.8, 38.2], [-1.9, 2.8, 38.2], [-6.04, 1.9, 35.93], [-3.29, 1.91, 35.92], [-1.92, 4.39, 35.94], [-4.66, 4.39, 35.94], [-3.29, 3.54, 33.64], [-6.05, 3.46, 33.77], [-4.66, 0.99, 33.64], [-1.91, 0.99, 33.63], [-6.16, 0.13, 31.22], [-3.29, 0.12, 31.21], [-1.82, 2.66, 31.49], [-4.77, 2.66, 31.49], [-14.36, 2.14, 42.51], [-11.6, 2.11, 42.73], [-15.75, 4.52, 42.67], [-12.97, 4.52, 42.67], [-0.52, 3.66, 40.53], [-14.36, 3.71, 40.44], [-12.98, 1.22, 40.43], [-15.74, 1.22, 40.43], [-14.36, 0.33, 38.19], [-0.52, 0.33, 38.19], [-15.75, 2.8, 38.2], [-12.98, 2.8, 38.2], [-0.53, 1.9, 35.93], [-14.38, 1.91, 35.96], [-13.0, 4.39, 35.99], [-15.76, 4.39, 35.97], [-14.35, 3.56, 33.74], [-0.52, 3.45, 33.76], [-15.76, 0.99, 33.69], [-12.97, 1.03, 33.74], [-0.42, 0.13, 31.22], [-14.28, 0.12, 31.43], [-12.9, 2.69, 31.64], [-15.67, 2.66, 31.56]], "largest_force_eV_per_A": 0.017}, "run_times": ["structure search with the learned potential PET-MAD and D3 (232 atoms): 475 s on 16 vCPUs (AMD EPYC).", "r²SCAN+rVV10 potentials and edges of a bulk crystal in our DFT code (8 atoms): 4 s on 16 vCPUs (AMD EPYC).", "HSE06 band edges of a bulk crystal in our DFT code (8 atoms): 5 s on 16 vCPUs (AMD EPYC).", "r²SCAN+rVV10 relaxation of a slab in our DFT code, 4 runs (72 to 232 atoms): 106 to 3,924 s each on 16 vCPUs (AMD EPYC).", "r²SCAN+rVV10 single point of a slab in our DFT code (232 atoms): 439 s on 60 vCPUs (AMD EPYC).", "r²SCAN+rVV10 single point of a slab in our DFT code, 2 runs (72 to 160 atoms): 126 to 130 s each on 16 vCPUs (AMD EPYC)."]}